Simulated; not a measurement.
{"formula": "Pt6InAs", "space_group": "P4/mmm", "property": "Bader charges", "method": {"name": "r²SCAN, with Bader's analysis of the density", "program": "our DFT code", "known_error": "In our tests on over 100 crystals, our DFT code's and VASP's mean charges of an element differed by 0.01 e in the median, and by about 0.3 e at most, in perchlorates, where our DFT code's match a calculation with all the electrons."}, "notes": ["Sites are numbered by element in the order of the structure's list, and are given only where an element's atoms differ by 0.05 e or more.", "A Bader charge is not an oxidation state: in a salt it's usually smaller, and in an alloy it also counts how the atoms share the space.", "Our own script averages the atoms' charges, and gives any maximum of the density on a bond between two like atoms of a non-metal or metalloid to those atoms.", "Electrons between the atoms, as in an electride, count as an atom's unless the density has a maximum there.", "The values leave out spin–orbit coupling."], "values": {"mean_charges_e": {"Pt": -0.28, "In": 1.14, "As": 0.53}, "charges_of_unlike_sites_e": {"Pt1": -0.37, "Pt2": -0.18, "Pt3": -0.28}, "mean_basin_volumes_Å3": {"Pt": 16.8, "In": 12.8, "As": 13.6}}, "structure": {"cell": {"a": 4.007, "c": 7.919}, "sites": [["Pt", "1a", 0, 0, 0], ["Pt", "1b", 0, 0, 0.5], ["Pt", "4i", 0, 0.5, 0.255], ["In", "1c", 0.5, 0.5, 0], ["As", "1d", 0.5, 0.5, 0.5]], "relaxed_in": "r²SCAN", "starting_structure": "a guess, made by putting other elements into a known structure and scaling its cell"}, "ground_state": {"method": "r²SCAN", "program": "our DFT code", "energy_above_hull_meV_per_atom": 153, "magnetic_order": "none"}, "run_times": {"this_property": ["Our DFT code, r²SCAN single point with Bader charges (8 atoms, 720 k-points): 28 s on 4 vCPUs (AMD EPYC)."]}}